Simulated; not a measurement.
{"formula": "Ra2TcF8", "space_group": "C2/m", "property": "effective masses", "method": {"name": "r²SCAN without spin–orbit coupling or phonons, as the bare bands' conductivity masses, averaged over each edge's carriers at 300 K", "program": "The DFT code and BoltzTraP2 26.3.1"}, "notes": ["A carrier's mass is the harmonic mean over directions.", "The distance to the next band is the least at one k-point, among the states within 0.1 eV of the edge.", "A density-of-states mass is that of one band with both spins which would hold as many carriers.", "Spin–orbit coupling on its heavy atoms can change the masses markedly.", "The moments are held in their order, which a real crystal may have lost at 300 K. Another order, even of nearly the same energy, can halve or double a heavy mass.", "Values are capped at 50 mₑ. A heavier mass is only rough, and the interpolation's noise can make it far too light.", "Coordinates of k are in the reciprocal axes of the conventional cell.", "The remaining notes are on the crystal's structure and ground state.", "Nearly all the compounds of Ra from which the hull is built are copies of like elements' compounds, so a missing competing phase is likelier than usual.", "r²SCAN can choose the wrong magnetic order, or give one to a crystal that really has none."], "caution": "Some of these results are doubtful; see the notes after them.", "values": {"electron_mass_mₑ": "over 50", "electron_masses_by_direction_mₑ": {"at 26° from [101]": "over 50", "along b": "over 50", "at 16° from [10−1]": "over 50"}, "electron_density_of_states_mass_mₑ": 20, "effective_density_of_conduction_states_at_300_K_per_cm3": 2.3e+21, "conduction_bottom_at": "zone-boundary point k = (1, 0, 0)", "distance_to_the_next_conduction_band_of_its_spin_eV": 0.12, "distance_to_the_conduction_bottom_of_the_other_spin_eV": 1.13, "hole_mass_mₑ": 34, "hole_masses_by_direction_mₑ": {"at 2° from c": 13, "at 2° from the normal to the bc plane": "over 50", "along b": "over 50"}, "hole_density_of_states_mass_mₑ": 19, "effective_density_of_valence_states_at_300_K_per_cm3": 2.2e+21, "valence_top_at": "zone-boundary point k = (1, 0, 0)", "distance_to_the_next_valence_band_of_its_spin_eV": 0.01, "distance_to_the_valence_top_of_the_other_spin_eV": 1.5}, "structure": {"cell": {"a": 10.961, "b": 8.169, "c": 5.063, "beta": 109.25}, "sites": [["Ra", "4i", 0.3337, 0, 0.6411], ["Tc", "2a", 0, 0, 0], ["F", "4i", 0.1088, 0, 0.7701], ["F", "4i", 0.4114, 0, 0.1946], ["F", "8j", 0.1142, 0.166, 0.2352]], "relaxed_in": "r²SCAN", "starting_structure": "a guess, made by putting other elements into another crystal's structure, with its cell estimated from like compounds, by learned potentials and a fit to DFT's volumes"}, "ground_state": {"method": "r²SCAN", "program": "dft", "energy_above_hull_meV_per_atom": 0, "magnetic_order": "ferromagnetic", "kind_of_order_is_decided_in_this_method": false}, "notes_on_the_results": {"notes": ["Electrons, whose edge lies at the zone-boundary point k = (1, 0, 0): 74 mₑ at 26° from [101], 160 along b and 1400 at 16° from [10−1], with a harmonic mean of 150. Their density-of-states mass, that of one band with both spins which would hold as many carriers as all their valleys do, is 20.3 mₑ. At the edge's own wavevector, the next band of its spin lies 0.25 eV higher. Among the states within 0.1 eV of the edge, that vertical distance falls to about 0.12 eV. The other spin's edge lies about 1.13 eV higher.", "Holes, whose edge lies at the zone-boundary point k = (1, 0, 0): 13.0 mₑ at 2° from c, 150 at 2° from the normal to the bc plane and 300 along b, with a harmonic mean of 34.5. Their density-of-states mass, that of one band with both spins which would hold as many carriers as all their valleys do, is 19.5 mₑ. At the edge's own wavevector, the next band of its spin lies 0.09 eV lower. Among the states within 0.1 eV of the edge, that vertical distance falls to about 0.01 eV. The other spin's edge lies about 1.50 eV lower.", "The remaining notes are on the crystal's structure and ground state.", "The magnetic order is undecided, since the lowest states are too close to rank with confidence.", "Without a U, the gap in r²SCAN of a compound with moments on an open d shell can be several times too narrow."], "on_the_method": {"known_error": "We have no test on magnets or on bands as narrow as its electrons' and holes', whose masses depend strongly on the functional, and whose real carriers often hop as small polarons."}}, "run_times": {"this_property": ["r²SCAN single point with band energies, 4 runs (11 atoms, 224 k-points, spin-polarised): from 58 s (bands at 78 k-points) to 1.7 min (bands at 320 k-points) on 16 vCPUs (Intel Xeon), summing to 5.6 min.", "BoltzTraP2, band interpolation and Boltzmann transport (11 atoms, 6 bands, 244 irreducible k-points): 5 s on 4 vCPUs (AMD EPYC).", "Together these used 90 vCPU-minutes."]}}